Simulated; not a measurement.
{"material": "P6₃/mmc SrAgP(0001) on I4₁/a CaMoO₄(112)", "family": "junctions of semiconductors and insulators", "design": {"substrate": "CaMoO4", "film": "SrAgP", "fit": 1}, "method": "One abrupt interface between two stoichiometric slabs in vacuum, at 0 K, with the film strained to the substrate. Indices are on the axes of each space group's standard setting. Each crystal was relaxed beforehand in r²SCAN+rVV10 in VASP. The learned potential PET-MAD ranked its faces and endings, and with D3 chose the arrangement, and but for magnetic metals and some other magnets set the film's thinning and inner displacements and each slab's far face, which DFT holds as they are. r²SCAN+rVV10 in our DFT code (PAW, 480 eV, dipole correction) relaxed up to 6 Å on each side of the interface, and the same atoms of each slab alone, for up to three pairs of endings. The values are those of the pair with the highest work of separation less the cost of its two cuts, which is the potential's less what the bare slabs gain in DFT. Band edges are those of the unstrained bulk crystals in HSE06, plus any spin–orbit shift from r²SCAN in VASP, lined up by the atoms' potentials in each slab's middle, and followed to the interface along any field there.", "check_against_measurements": {"summary": "The valence offsets were compared with published measurements on 103 pairs, whatever face was measured, and the conduction offsets on 40, many of them derived from measured gaps. They were 0.91 and 0.93 eV off (root mean square). Half of the valence offsets were within 0.38 eV, but 19 missed by over 1 eV, and the worst by 3.9 eV. Sorted afterwards, those with a face that is said to be made neutral by a partly filled plane, or with a warning of a field, did no better than predicting no change, and those with a gap of over 6 eV were about 1.2 eV off. The work and the dipole are unchecked. About a fifth of the library was added after this comparison: most of its magnets, ordered alloys and semimetals, every crystal of over 24 atoms, and those with Pr, Nd or a noble gas.", "properties": {"valence offset": {"bar": "missed, with a mean error in a change of 0.92 eV, against a bar of 0.35 and 1.76 for predicting no change", "least_change_taken_as_resolved": "0.95 eV"}, "conduction offset": {"bar": "missed, with a mean error in a change of 0.70 eV, against a bar of 0.35 and 1.42 for predicting no change", "least_change_taken_as_resolved": "0.95 eV"}}}, "known_limit": "Our DFT code often warns that a k-mesh, which is shifted off Γ, lacks the crystal's symmetry. For 107 bulk crystals with that warning, the HSE06 gaps were within 0.1 eV of VASP's. Its effect on the slabs is untested.", "warnings": ["Nothing tests how far the two crystals would react in time, or whether this interface could be grown. Other faces, endings or oxygen contents can give very different values."], "caution": "Some of these results are doubtful; see the notes after them.", "substrate": {"formula": "CaMoO4", "space_group": "I4_1/a", "lattice_lengths_A": [5.209, 5.209, 11.305], "face": "(112)", "cells_in_the_ending": 1, "outer_planes_before_relaxing": "O, O₂ at 1.0 Å, Ca₂Mo₂O at 1.7 Å, O at 2.0 Å", "on_the_relaxed_bare_face": "each element's outermost atom lies at a depth of 0.0 Å for O, 1.7 Å for Mo and 1.8 Å for Ca", "hse06_gap_eV": 4.82, "r2scan_rvv10_gap_without_spin_orbit_coupling_eV": 3.75, "spin_orbit_coupling_included": true, "bare_ionisation_energy_eV": 8.45, "bare_electron_affinity_eV": 3.63}, "film": {"formula": "SrAgP", "space_group": "P6_3/mmc", "lattice_lengths_A": [4.394, 4.394, 8.251], "face": "(0001)", "cells_in_the_ending": 2, "outer_planes_before_relaxing": "Sr, Ag₂P₂ at 2.1 Å", "on_the_relaxed_bare_face": "each element's outermost atom lies at a depth of 0.0 Å for Sr, 1.4 Å for P and 1.5 Å for Ag", "note": "The lattice lengths are the unstrained crystal's, and the bare levels the strained film's.", "hse06_gap_eV": 0.94, "r2scan_rvv10_gap_without_spin_orbit_coupling_eV": 0.6, "spin_orbit_coupling_included": true, "bare_ionisation_energy_eV": 1.68, "bare_electron_affinity_eV": 0.73}, "fit": "6 cells of SrAgP(0001) on 2 of CaMoO₄(112), with [01-10] along [1-10], in 99.4 Å² and 252 atoms; the film is strained by +2.4% and −3.2% in the plane and +0.6% along its normal", "values": {"valence_offset_eV": 4.61, "conduction_offset_eV": 0.74, "work_of_separation_J_per_m2": 0.85, "shortest_distance_across_A": 2.35, "interface_dipole_eV": -2.16, "alignment": "staggered (type II), with the lower conduction edge in CaMoO₄ and the higher valence edge in SrAgP"}, "standard_errors": {"valence_offset_eV": 0.2, "conduction_offset_eV": 0.2, "interface_dipole_eV": 0.2}, "definitions": {"valence_offset_eV": "The film's valence edge less the substrate's.", "conduction_offset_eV": "The film's conduction edge less the substrate's.", "work_of_separation_J_per_m2": "The energy to part the interface into two relaxed slabs, with the film still strained.", "shortest_distance_across_A": "The shortest distance between an atom of the substrate and one of the film.", "interface_dipole_eV": "How far joining raises the film's levels against the substrate's, from where a common vacuum level puts them.", "standard_errors": "Rough allowances for tied endings, a field in a slab, charge in r²SCAN's bands or a semimetal's gap on the k-mesh. They aren't statistical, and leave out the method's own error."}, "search": ["the learned potential PET-MAD, with D3's dispersion, relaxed 32 placings of 2 pairs of endings, and has a work of separation of 1.15 J/m² for this one", "CaMoO₄ ends, before relaxing and in one cell of its face, in O, O₂ at 1.0 Å, Ca₂Mo₂O at 1.7 Å, O at 2.0 Å", "SrAgP(0001) is made neutral by a partly filled outer plane, and ends, before relaxing and in 2 cells of its face, in Sr, Ag₂P₂ at 2.1 Å"], "other_endings": ["in the same DFT with SrAgP ending in AgP, Sr₂ at 2.1 Å, which ranks 0.20 J/m² behind: valence offset +4.46 eV, conduction offset +0.58 eV, dipole +0.59 eV and work of separation 0.77 J/m², with a bare ionisation energy of 4.59 eV for SrAgP and Sr–O nearest across (its joined cell's furthest atom, of Sr, moved 1.01 Å; less sure, for charge in r²SCAN's own bands)"], "bonding": "shortest distance across 2.35 Å (Sr–O, the film's atom first); contacts within 1.17 times their covalent radii and 0.7 Å of both atoms' shortest: Sr–O 7.0 per nm² at 2.35–2.74 Å, Sr–Mo 1.0 per nm² at 3.33 Å", "structure": {"cell_A": [[0.0, 7.367, 0.0], [-13.493, 0.0, 0.0], [0.0, 0.0, 60.48]], "symbols": "O O O O Ca Ca Mo Mo O O O O O O O O Ca Ca Mo Mo O O O O O O O O Ca Ca Mo Mo O O O O O O O O Ca Ca Mo Mo O O O O O O O O Ca Ca Mo Mo O O O O O O O O Ca Ca Mo Mo O O O O O O O O Ca Ca Mo Mo O O O O O O O O Ca Ca Mo Mo O O O O O O O O Ca Ca Mo Mo O O O O O O O O Ca Ca Mo Mo O O O O O O O O Ca Ca Mo Mo O O O O O O O O Ca Ca Mo Mo O O O O Sr Ag P Ag P Sr Sr Ag P Ag P Sr Sr Ag P Ag P Sr Sr Ag P Ag P Sr Sr Ag P Ag P Sr Sr Ag P Ag P Sr Sr Ag P Ag P Sr Sr Ag P Ag P Sr Sr Ag P Ag P Sr Sr Ag P Ag P Sr Sr Ag P Ag P Sr Sr Ag P Ag P Sr Sr Ag P Ag P Sr Sr Ag P Ag P Sr Sr Ag P Ag P Sr Sr Ag P Ag P Sr Sr Ag P Ag P Sr Sr Ag P Ag P Sr", "substrate_atoms": 144, "positions_from_the_learned_potential_A": [[-6.46, 5.67, 7.9], [-2.77, 5.95, 8.78], [-4.93, 0.42, 8.99], [-2.33, 1.51, 9.18], [-6.77, 1.69, 9.76], [-3.17, 3.76, 9.72], [-6.65, 5.46, 9.56], [-3.32, 0.05, 9.56], [-0.86, 3.93, 9.74], [-5.05, 5.05, 10.27], [-0.6, 6.93, 10.36], [-4.66, 2.25, 10.94], [-3.32, 7.1, 11.33], [-0.7, 2.2, 11.91], [-2.87, 4.05, 12.01], [-0.29, 5.12, 12.44], [-4.66, 5.55, 12.66], [-1.32, 7.33, 12.68], [-4.66, 1.85, 12.68], [-1.28, 3.67, 12.71], [-5.66, 0.39, 12.91], [-3.06, 1.53, 13.39], [-5.3, 3.29, 13.5], [-2.64, 5.85, 14.04], [-1.31, 3.36, 14.45], [-5.4, 5.91, 14.99], [-0.89, 0.33, 15.1], [-5.04, 1.46, 15.54], [-2.66, 1.84, 15.79], [-6.03, 3.68, 15.79], [-2.66, 5.53, 15.79], [-6.03, 0.0, 15.79], [-3.65, 4.07, 16.04], [-1.05, 5.2, 16.48], [-3.29, 6.98, 16.59], [-0.63, 2.17, 17.13], [-6.05, 7.04, 17.54], [-3.39, 2.23, 18.07], [-5.63, 4.01, 18.18], [-3.03, 5.14, 18.62], [-0.65, 5.53, 18.88], [-4.02, 0.0, 18.88], [-0.65, 1.84, 18.88], [-4.02, 3.68, 18.88], [-1.64, 0.38, 19.13], [-5.79, 1.51, 19.57], [-1.28, 3.3, 19.68], [-5.37, 5.85, 20.21], [-4.04, 3.36, 20.62], [-1.37, 5.93, 21.24], [-3.61, 0.35, 21.33], [-1.04, 1.48, 21.86], [-5.37, 1.88, 21.9], [-2.04, 3.68, 21.87], [-5.39, 5.52, 21.94], [-2.02, 0.01, 22.03], [-6.38, 4.09, 22.32], [-3.8, 5.16, 22.68], [-5.92, 7.0, 22.81], [-3.36, 2.14, 23.48], [-2.04, 7.03, 23.82], [-6.1, 2.29, 24.41], [-1.63, 4.14, 24.3], [-5.78, 5.24, 25.09], [-3.47, 5.45, 24.9], [-6.69, 0.11, 24.87], [-3.23, 1.74, 25.2], [-6.77, 3.74, 25.19], [-4.29, 0.35, 25.6], [-1.6, 1.43, 25.87], [-3.83, 3.17, 26.11], [-0.15, 3.83, 26.62], [-13.21, 5.67, 7.9], [-9.51, 5.95, 8.78], [-11.68, 0.42, 8.99], [-9.08, 1.51, 9.18], [-0.02, 1.69, 9.76], [-9.91, 3.76, 9.72], [-13.4, 5.46, 9.56], [-10.06, 0.05, 9.56], [-7.61, 3.93, 9.74], [-11.8, 5.05, 10.27], [-7.35, 6.93, 10.36], [-11.41, 2.25, 10.94], [-10.07, 7.1, 11.33], [-7.45, 2.2, 11.91], [-9.61, 4.05, 12.01], [-7.03, 5.12, 12.44], [-11.41, 5.55, 12.66], [-8.06, 7.33, 12.68], [-11.41, 1.85, 12.68], [-8.03, 3.67, 12.71], [-12.4, 0.39, 12.91], [-9.81, 1.53, 13.39], [-12.05, 3.29, 13.5], [-9.39, 5.85, 14.04], [-8.06, 3.36, 14.45], [-12.15, 5.91, 14.99], [-7.64, 0.33, 15.1], [-11.79, 1.46, 15.54], [-9.41, 1.84, 15.79], [-12.78, 3.68, 15.79], [-9.41, 5.53, 15.79], [-12.78, 7.37, 15.79], [-10.4, 4.07, 16.04], [-7.8, 5.2, 16.48], [-10.04, 6.98, 16.59], [-7.38, 2.17, 17.13], [-12.8, 7.04, 17.54], [-10.14, 2.23, 18.07], [-12.38, 4.01, 18.18], [-9.78, 5.14, 18.62], [-7.4, 5.53, 18.88], [-10.77, 7.37, 18.88], [-7.4, 1.84, 18.88], [-10.77, 3.68, 18.88], [-8.38, 0.38, 19.13], [-12.54, 1.51, 19.57], [-8.03, 3.3, 19.68], [-12.12, 5.85, 20.21], [-10.78, 3.36, 20.62], [-8.06, 5.93, 21.23], [-10.32, 0.35, 21.3], [-7.74, 1.47, 21.84], [-12.12, 1.9, 21.86], [-8.76, 3.68, 21.88], [-12.12, 5.54, 21.94], [-8.74, 0.01, 22.0], [-13.12, 4.1, 22.3], [-10.5, 5.2, 22.63], [-12.68, 7.07, 22.68], [-10.09, 2.2, 23.37], [-8.76, 7.02, 23.78], [-12.74, 2.31, 24.33], [-8.35, 4.17, 24.52], [-12.49, 5.34, 24.72], [-10.23, 5.52, 24.87], [-13.41, 0.16, 24.77], [-10.13, 1.78, 25.09], [-13.47, 3.85, 24.9], [-11.13, 0.33, 25.45], [-8.55, 1.39, 25.83], [-10.59, 3.21, 26.05], [-6.96, 3.4, 26.92], [-11.67, 5.85, 52.58], [-2.67, 1.18, 51.12], [-0.42, 7.23, 51.09], [-0.42, 4.66, 50.83], [-11.67, 3.58, 50.62], [-11.67, 6.04, 48.8], [-0.42, 2.25, 48.86], [-0.42, 7.21, 46.76], [-2.67, 1.04, 46.76], [-11.67, 3.53, 46.76], [-0.42, 4.72, 46.76], [-11.67, 5.99, 44.69], [-0.42, 2.3, 44.69], [-2.67, 1.08, 42.61], [-0.42, 7.25, 42.61], [-0.42, 4.76, 42.61], [-11.67, 3.56, 42.61], [-11.67, 5.99, 40.54], [-0.42, 2.3, 40.54], [-0.42, 7.21, 38.46], [-2.67, 1.04, 38.46], [-11.67, 3.53, 38.46], [-0.42, 4.72, 38.46], [-11.67, 5.99, 36.39], [-0.42, 2.3, 36.39], [-2.67, 1.08, 34.31], [-0.42, 7.25, 34.31], [-0.42, 4.76, 34.31], [-11.67, 3.56, 34.31], [-11.65, 6.01, 32.15], [-0.4, 2.23, 32.2], [-0.41, 7.07, 30.03], [-2.71, 1.06, 30.13], [-11.65, 3.59, 30.14], [-0.42, 4.66, 30.46], [-0.52, 2.26, 28.34], [-2.67, 5.85, 52.58], [-7.17, 1.18, 51.12], [-4.92, 7.23, 51.09], [-4.92, 4.66, 50.83], [-2.67, 3.58, 50.62], [-2.67, 6.04, 48.8], [-4.92, 2.25, 48.86], [-4.92, 7.21, 46.76], [-7.17, 1.04, 46.76], [-2.67, 3.53, 46.76], [-4.92, 4.72, 46.76], [-2.67, 5.99, 44.69], [-4.92, 2.3, 44.69], [-7.17, 1.08, 42.61], [-4.92, 7.25, 42.61], [-4.92, 4.76, 42.61], [-2.67, 3.56, 42.61], [-2.67, 5.99, 40.54], [-4.92, 2.3, 40.54], [-4.92, 7.21, 38.46], [-7.17, 1.04, 38.46], [-2.67, 3.53, 38.46], [-4.92, 4.72, 38.46], [-2.67, 5.99, 36.39], [-4.92, 2.3, 36.39], [-7.17, 1.08, 34.31], [-4.92, 7.25, 34.31], [-4.92, 4.76, 34.31], [-2.67, 3.56, 34.31], [-2.67, 6.03, 32.19], [-4.91, 2.24, 32.22], [-4.93, 7.16, 30.0], [-7.17, 1.09, 30.14], [-2.67, 3.6, 30.25], [-4.91, 4.74, 30.47], [-4.99, 2.56, 28.33], [-7.17, 5.85, 52.58], [-11.67, 1.18, 51.12], [-9.42, 7.23, 51.09], [-9.42, 4.66, 50.83], [-7.17, 3.58, 50.62], [-7.17, 6.04, 48.8], [-9.42, 2.25, 48.86], [-9.42, 7.21, 46.76], [-11.67, 1.04, 46.76], [-7.17, 3.53, 46.76], [-9.42, 4.72, 46.76], [-7.17, 5.99, 44.69], [-9.42, 2.3, 44.69], [-11.67, 1.08, 42.61], [-9.42, 7.25, 42.61], [-9.42, 4.76, 42.61], [-7.17, 3.56, 42.61], [-7.17, 5.99, 40.54], [-9.42, 2.3, 40.54], [-9.42, 7.21, 38.46], [-11.67, 1.04, 38.46], [-7.17, 3.53, 38.46], [-9.42, 4.72, 38.46], [-7.17, 5.99, 36.39], [-9.42, 2.3, 36.39], [-11.67, 1.08, 34.31], [-9.42, 7.25, 34.31], [-9.42, 4.76, 34.31], [-7.17, 3.56, 34.31], [-7.18, 6.07, 32.18], [-9.45, 2.25, 32.17], [-9.42, 7.17, 29.95], [-11.66, 1.07, 30.06], [-7.16, 3.63, 30.34], [-9.42, 4.74, 30.4], [-9.17, 2.55, 28.2]], "relaxed_positions_A": [[-6.46, 5.67, 7.9], [-2.77, 5.95, 8.78], [-4.93, 0.42, 8.99], [-2.33, 1.51, 9.18], [-6.77, 1.69, 9.76], [-3.17, 3.76, 9.72], [-6.65, 5.46, 9.56], [-3.32, 0.05, 9.56], [-0.86, 3.93, 9.74], [-5.05, 5.05, 10.27], [-0.6, 6.93, 10.36], [-4.66, 2.25, 10.94], [-3.32, 7.1, 11.33], [-0.7, 2.2, 11.91], [-2.87, 4.05, 12.01], [-0.29, 5.12, 12.44], [-4.66, 5.55, 12.66], [-1.32, 7.33, 12.68], [-4.66, 1.85, 12.68], [-1.28, 3.67, 12.71], [-5.66, 0.39, 12.91], [-3.06, 1.53, 13.39], [-5.3, 3.29, 13.5], [-2.64, 5.85, 14.04], [-1.31, 3.36, 14.45], [-5.4, 5.91, 14.99], [-0.89, 0.33, 15.1], [-5.04, 1.46, 15.54], [-2.66, 1.84, 15.79], [-6.03, 3.68, 15.79], [-2.66, 5.53, 15.79], [-6.03, 0.0, 15.79], [-3.65, 4.07, 16.04], [-1.05, 5.2, 16.48], [-3.29, 6.98, 16.59], [-0.63, 2.17, 17.13], [-6.05, 7.04, 17.54], [-3.39, 2.23, 18.07], [-5.63, 4.01, 18.18], [-3.03, 5.14, 18.62], [-0.65, 5.53, 18.88], [-4.02, 0.0, 18.88], [-0.65, 1.84, 18.88], [-4.02, 3.68, 18.88], [-1.64, 0.38, 19.13], [-5.79, 1.51, 19.57], [-1.28, 3.3, 19.68], [-5.37, 5.85, 20.21], [-4.04, 3.36, 20.62], [-1.39, 5.92, 21.22], [-3.62, 0.34, 21.29], [-1.05, 1.48, 21.78], [-5.36, 1.87, 21.98], [-2.03, 3.69, 21.93], [-5.39, 5.54, 21.96], [-2.03, 0.01, 22.02], [-6.36, 4.08, 22.31], [-3.8, 5.18, 22.69], [-5.95, 7.02, 22.81], [-3.34, 2.13, 23.4], [-2.03, 7.05, 23.81], [-6.09, 2.24, 24.35], [-1.61, 4.15, 24.27], [-5.77, 5.23, 25.05], [-3.46, 5.44, 24.96], [-6.66, 0.09, 24.94], [-3.2, 1.72, 25.14], [-6.75, 3.71, 25.13], [-4.26, 0.33, 25.56], [-1.57, 1.43, 25.86], [-3.8, 3.17, 26.03], [-0.1, 3.85, 26.56], [-13.21, 5.67, 7.9], [-9.51, 5.95, 8.78], [-11.68, 0.42, 8.99], [-9.08, 1.51, 9.18], [-0.02, 1.69, 9.76], [-9.91, 3.76, 9.72], [-13.4, 5.46, 9.56], [-10.06, 0.05, 9.56], [-7.61, 3.93, 9.74], [-11.8, 5.05, 10.27], [-7.35, 6.93, 10.36], [-11.41, 2.25, 10.94], [-10.07, 7.1, 11.33], [-7.45, 2.2, 11.91], [-9.61, 4.05, 12.01], [-7.03, 5.12, 12.44], [-11.41, 5.55, 12.66], [-8.06, 7.33, 12.68], [-11.41, 1.85, 12.68], [-8.03, 3.67, 12.71], [-12.4, 0.39, 12.91], [-9.81, 1.53, 13.39], [-12.05, 3.29, 13.5], [-9.39, 5.85, 14.04], [-8.06, 3.36, 14.45], [-12.15, 5.91, 14.99], [-7.64, 0.33, 15.1], [-11.79, 1.46, 15.54], [-9.41, 1.84, 15.79], [-12.78, 3.68, 15.79], [-9.41, 5.53, 15.79], [-12.78, 7.37, 15.79], [-10.4, 4.07, 16.04], [-7.8, 5.2, 16.48], [-10.04, 6.98, 16.59], [-7.38, 2.17, 17.13], [-12.8, 7.04, 17.54], [-10.14, 2.23, 18.07], [-12.38, 4.01, 18.18], [-9.78, 5.14, 18.62], [-7.4, 5.53, 18.88], [-10.77, 7.37, 18.88], [-7.4, 1.84, 18.88], [-10.77, 3.68, 18.88], [-8.38, 0.38, 19.13], [-12.54, 1.51, 19.57], [-8.03, 3.3, 19.68], [-12.12, 5.85, 20.21], [-10.78, 3.36, 20.62], [-8.06, 5.92, 21.2], [-10.32, 0.34, 21.25], [-7.75, 1.47, 21.77], [-12.11, 1.88, 21.91], [-8.74, 3.69, 21.95], [-12.12, 5.55, 21.96], [-8.74, 0.0, 21.98], [-13.11, 4.07, 22.27], [-10.49, 5.21, 22.63], [-12.71, 7.08, 22.67], [-10.07, 2.17, 23.3], [-8.75, 7.03, 23.76], [-12.74, 2.26, 24.27], [-8.34, 4.14, 24.45], [-12.45, 5.31, 24.62], [-10.2, 5.49, 24.9], [-13.38, 0.12, 24.82], [-10.09, 1.74, 25.03], [-13.45, 3.82, 24.84], [-11.1, 0.29, 25.39], [-8.53, 1.36, 25.81], [-10.57, 3.18, 25.97], [-6.93, 3.39, 26.85], [-11.66, 5.84, 52.53], [-2.66, 1.16, 51.06], [-0.41, 7.22, 51.04], [-0.41, 4.65, 50.78], [-11.65, 3.56, 50.56], [-11.66, 6.02, 48.75], [-0.41, 2.23, 48.8], [-0.41, 7.2, 46.71], [-2.66, 1.02, 46.71], [-11.65, 3.51, 46.71], [-0.41, 4.71, 46.71], [-11.65, 5.97, 44.63], [-0.41, 2.29, 44.63], [-2.66, 1.06, 42.56], [-0.41, 7.23, 42.56], [-0.41, 4.74, 42.56], [-11.65, 3.55, 42.56], [-11.65, 5.97, 40.48], [-0.41, 2.29, 40.48], [-0.41, 7.2, 38.41], [-2.66, 1.02, 38.41], [-11.65, 3.51, 38.41], [-0.41, 4.71, 38.41], [-11.65, 5.97, 36.33], [-0.41, 2.29, 36.33], [-2.66, 1.06, 34.26], [-0.41, 7.23, 34.26], [-0.41, 4.74, 34.26], [-11.65, 3.55, 34.26], [-11.64, 6.0, 32.11], [-0.39, 2.23, 32.18], [-0.4, 7.06, 29.93], [-2.69, 1.03, 30.03], [-11.63, 3.57, 30.04], [-0.41, 4.66, 30.36], [-0.53, 2.28, 28.26], [-2.66, 5.84, 52.53], [-7.16, 1.16, 51.06], [-4.91, 7.22, 51.04], [-4.91, 4.65, 50.78], [-2.66, 3.56, 50.56], [-2.66, 6.02, 48.75], [-4.91, 2.23, 48.8], [-4.91, 7.2, 46.71], [-7.16, 1.02, 46.71], [-2.66, 3.51, 46.71], [-4.91, 4.71, 46.71], [-2.66, 5.97, 44.63], [-4.91, 2.29, 44.63], [-7.16, 1.06, 42.56], [-4.91, 7.23, 42.56], [-4.91, 4.74, 42.56], [-2.66, 3.55, 42.56], [-2.66, 5.97, 40.48], [-4.91, 2.29, 40.48], [-4.91, 7.2, 38.41], [-7.16, 1.02, 38.41], [-2.66, 3.51, 38.41], [-4.91, 4.71, 38.41], [-2.66, 5.97, 36.33], [-4.91, 2.29, 36.33], [-7.16, 1.06, 34.26], [-4.91, 7.23, 34.26], [-4.91, 4.74, 34.26], [-2.66, 3.55, 34.26], [-2.66, 6.02, 32.15], [-4.9, 2.24, 32.19], [-4.92, 7.14, 29.89], [-7.14, 1.05, 29.99], [-2.67, 3.57, 30.17], [-4.89, 4.73, 30.37], [-4.96, 2.54, 28.23], [-7.16, 5.84, 52.53], [-11.66, 1.16, 51.06], [-9.41, 7.22, 51.04], [-9.41, 4.65, 50.78], [-7.16, 3.56, 50.56], [-7.16, 6.02, 48.75], [-9.41, 2.23, 48.8], [-9.41, 7.2, 46.71], [-11.65, 1.02, 46.71], [-7.16, 3.51, 46.71], [-9.41, 4.71, 46.71], [-7.16, 5.97, 44.63], [-9.41, 2.29, 44.63], [-11.65, 1.06, 42.56], [-9.41, 7.23, 42.56], [-9.41, 4.74, 42.56], [-7.16, 3.55, 42.56], [-7.16, 5.97, 40.48], [-9.41, 2.29, 40.48], [-9.41, 7.2, 38.41], [-11.65, 1.02, 38.41], [-7.16, 3.51, 38.41], [-9.41, 4.71, 38.41], [-7.16, 5.97, 36.33], [-9.41, 2.29, 36.33], [-11.65, 1.06, 34.26], [-9.41, 7.23, 34.26], [-9.41, 4.74, 34.26], [-7.16, 3.55, 34.26], [-7.17, 6.05, 32.14], [-9.43, 2.24, 32.15], [-9.41, 7.17, 29.83], [-11.65, 1.05, 29.92], [-7.15, 3.61, 30.24], [-9.41, 4.74, 30.29], [-9.15, 2.56, 28.11]], "largest_force_eV_per_A": 0.057}, "notes_on_the_results": {"warnings": ["Alone, the slab of SrAgP has states deep in its gap, as a face that isn't fully reconstructed does. Its bare levels, the dipole and the work may therefore be far from a real surface's, and so may the line-up where the crystals hardly bond.", "In r²SCAN's narrower gaps the two crystals' bands overlap, so charge that passes between them may make the offsets too small."]}, "run_times": ["structure search with the learned potential PET-MAD and D3 (252 atoms): 575 s on 16 vCPUs (AMD EPYC).", "r²SCAN+rVV10 potentials and edges of a bulk crystal in our DFT code, 2 runs (6 to 12 atoms): 4 to 6 s each on 16 vCPUs (AMD EPYC).", "HSE06 band edges of a bulk crystal in our DFT code, 2 runs (6 to 12 atoms): 10 to 20 s each on 16 vCPUs (AMD EPYC, Intel Xeon).", "r²SCAN+rVV10 relaxation of a slab in our DFT code, 4 runs (108 to 252 atoms): 112 to 2,018 s each on 16 vCPUs (AMD EPYC, Intel Xeon).", "r²SCAN+rVV10 single point of a slab in our DFT code, 2 runs (252 atoms): 389 to 421 s each on 60 vCPUs (Intel Xeon).", "r²SCAN+rVV10 single point of a slab in our DFT code, 2 runs (108 to 144 atoms): 182 to 207 s each on 16 vCPUs (Intel Xeon).", "r²SCAN+rVV10 relaxation of a slab in our DFT code (108 atoms): 599 s on 16 vCPUs (Intel Xeon).", "r²SCAN+rVV10 single point of a slab in our DFT code (108 atoms): 1,171 s on 16 vCPUs (Intel Xeon)."]}